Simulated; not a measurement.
{"formula": "TlVPS5", "space_group": "C2/m", "property": "Bader charges", "method": {"name": "r²SCAN, with Bader's analysis of the density", "program": "our DFT code", "known_error": "In our tests on over 100 crystals, our DFT code's and VASP's mean charges of an element differed by 0.01 e in the median, and by about 0.3 e at most, in perchlorates, where our DFT code's match a calculation with all the electrons."}, "notes": ["Sites are numbered by element in the order of the structure's list, and are given only where an element's atoms differ by 0.05 e or more.", "A Bader charge is not an oxidation state: in a salt it's usually smaller, and in an alloy it also counts how the atoms share the space.", "Our own script averages the atoms' charges, and gives any maximum of the density on a bond between two like atoms of a non-metal or metalloid to those atoms.", "The values leave out spin–orbit coupling.", "The remaining notes are on the crystal's structure and ground state.", "r²SCAN can choose the wrong magnetic order, or give one to a crystal that really has none."], "caution": "The crystal's structure or ground state is in some doubt; see the notes after the results.", "structure": {"cell": {"a": 17.8, "b": 6.884, "c": 6.534, "beta": 100.65}, "sites": [["Tl", "4i", 0.2186, 0, 0.2217], ["V", "4g", 0, 0.2121, 0], ["P", "4i", 0.368, 0, 0.778], ["S", "4i", 0.065, 0, 0.842], ["S", "4i", 0.2545, 0, 0.7185], ["S", "4i", 0.4179, 0, 0.0906], ["S", "8j", 0.0833, 0.2602, 0.3316]], "relaxed_in": "r²SCAN", "starting_structure": "a guess, made by putting other elements into another crystal's structure, and relaxing or resizing it with learned potentials"}, "values": {"mean_charges_e": {"Tl": 0.69, "V": 1.6, "P": 1.7, "S": -0.8}, "charges_of_unlike_sites_e": {"S1": -0.73, "S2": -0.94, "S3": -0.8, "S4": -0.76}, "mean_basin_volumes_Å3": {"Tl": 32.2, "V": 9.2, "P": 9.7, "S": 29.1}}, "ground_state": {"method": "r²SCAN", "program": "our DFT code", "energy_above_hull_meV_per_atom": 0, "magnetic_order": "ferromagnetic", "kind_of_order_is_decided_in_this_method": false}, "notes_on_the_results": {"notes": ["The remaining notes are on the crystal's structure and ground state.", "The magnetic order is undecided, since the lowest states are too close to rank with confidence.", "Calculated moments can open a gap as narrow as this crystal's in one that is really a metal, as r²SCAN's do in TaSe₂, though a real gap may also be wider."]}, "run_times": {"this_property": ["Our DFT code, r²SCAN single point with Bader charges (16 atoms, 120 k-points, spin-polarised): 3.7 min on 16 vCPUs (Intel Xeon)."]}}